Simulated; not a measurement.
{"series": "O replaced by 2 X (5.1 per nm², or 9 for each (1×1) cell of the unreconstructed face), on bare bixbyite In₂O₃(111)", "what_changes": "the halogen X", "about": "These values are gathered from the members' own records, and the series may have further members that aren't given here. A pair of members is compared in the methods that have both. The methods disagree on it if two put it in opposite orders, each by more than any stated margin, and it's otherwise too close to tell if one is within that margin. Signs are counted likewise. A percentage is null where the mean size is within the margin. Agreement between methods doesn't show that they're right.", "quantities": [{"quantity": "the mean energy of O(surface) + 2 HX(g) → 2 X(surface) + H₂O(g), in eV", "methods_and_checks": ["r²SCAN+rVV10, on the lowest structures that a search on learned potentials and DFT's relaxations found. A mean or a change counts from the starting surface. RPBE, rev-vdW-DF2 and HSE06 are single points on the r²SCAN+rVV10 structures and lattice, and of those only rev-vdW-DF2 has dispersion. The cell keeps the untreated lattice, so a modified layer can be strained. Energies have no zero-point, thermal or spin–orbit terms, and none is a barrier. These values haven't been checked against measurements."], "members": [{"member": "F", "note": "Back bonds broken in the cell, besides those of the atoms that were exchanged: 3. Added atoms that lie beneath a neighbour: 3. New bonds among the surface's own atoms: 3 In–O.", "r²SCAN+rVV10": -1.76, "RPBE": -1.13, "rev-vdW-DF2": -1.4, "HSE06": -1.46}, {"member": "Cl", "note": "Back bonds broken in the cell, besides those of the atoms that were exchanged: 3. Added atoms that lie beneath a neighbour: 0. Atoms other than H, N, O, S and halogens that lie over 1.2 Å from the starting places that they best match: 1 In (up to 6.8 Å; 1 lifted by over 1.5 Å, and at most 3.3). New bonds among the surface's own atoms: 3 In–O.", "r²SCAN+rVV10": -1.96, "RPBE": -1.1, "rev-vdW-DF2": -1.71, "HSE06": -1.65}, {"member": "Br", "note": "Back bonds broken in the cell, besides those of the atoms that were exchanged: 4. Added atoms that lie beneath a neighbour: 3. Atoms other than H, N, O, S and halogens that lie over 1.2 Å from the starting places that they best match: 3 In (up to 6.1 Å; 3 lifted by over 1.5 Å, and at most 4.6). New bonds among the surface's own atoms: 3 In–O.", "r²SCAN+rVV10": -2.1, "RPBE": -1.46, "rev-vdW-DF2": -1.92, "HSE06": -1.91}], "agreement": {"margin": 0.03, "all methods": {"on_each_member's_sign": {"agree": 3, "disagree": 0}, "on_each_pair's_order": {"agree": 2, "disagree": 0, "too_close_to_tell": 1}}, "RPBE against r²SCAN+rVV10": {"on_each_member's_sign": {"agree": 3, "disagree": 0}, "on_each_pair's_order": {"agree": 2, "disagree": 0, "too_close_to_tell": 1}, "mean_difference": 0.71, "mean_absolute_difference_as_percent_of_the_mean_size": 36.6, "mean_absolute_difference_in_changes_between_members_as_percent_of_their_mean_size": 67.6}, "rev-vdW-DF2 against r²SCAN+rVV10": {"on_each_member's_sign": {"agree": 3, "disagree": 0}, "on_each_pair's_order": {"agree": 3, "disagree": 0}, "mean_difference": 0.263, "mean_absolute_difference_as_percent_of_the_mean_size": 13.6, "mean_absolute_difference_in_changes_between_members_as_percent_of_their_mean_size": 52.9}, "HSE06 against r²SCAN+rVV10": {"on_each_member's_sign": {"agree": 3, "disagree": 0}, "on_each_pair's_order": {"agree": 3, "disagree": 0}, "mean_difference": 0.267, "mean_absolute_difference_as_percent_of_the_mean_size": 13.7, "mean_absolute_difference_in_changes_between_members_as_percent_of_their_mean_size": 35.3}}}, {"quantity": "the rise of the vacuum level over the slab's inside, in eV", "methods_and_checks": ["r²SCAN+rVV10, on the lowest structures that a search on learned potentials and DFT's relaxations found. A mean or a change counts from the starting surface. RPBE, rev-vdW-DF2 and HSE06 are single points on the r²SCAN+rVV10 structures and lattice, and of those only rev-vdW-DF2 has dispersion. The cell keeps the untreated lattice, so a modified layer can be strained. Energies have no zero-point, thermal or spin–orbit terms, and none is a barrier. These values haven't been checked against measurements. A rebuilt layer's shift of levels depends on the structure that its search ended in, which all the methods share. In 76 such layers a second search moved it by a mean 22% (0.24 eV) in r²SCAN+rVV10, and by up to 2 eV, with a change of sign. It moved 78 plain overlayers' shifts by a mean 4%, and seven of those by 0.05 to 0.5 eV."], "members": [{"member": "F", "r²SCAN+rVV10": 0.68, "RPBE": 0.71, "rev-vdW-DF2": 0.7, "HSE06": 0.75}, {"member": "Cl", "r²SCAN+rVV10": 1.72, "RPBE": 1.72, "rev-vdW-DF2": 1.56, "HSE06": 1.83}, {"member": "Br", "r²SCAN+rVV10": 1.77, "RPBE": 1.73, "rev-vdW-DF2": 1.52, "HSE06": 1.88}], "agreement": {"margin": 0.03, "all methods": {"on_each_member's_sign": {"agree": 3, "disagree": 0}, "on_each_pair's_order": {"agree": 2, "disagree": 1}}, "RPBE against r²SCAN+rVV10": {"on_each_member's_sign": {"agree": 3, "disagree": 0}, "on_each_pair's_order": {"agree": 2, "disagree": 0, "too_close_to_tell": 1}, "mean_difference": -0.00333, "mean_absolute_difference_as_percent_of_the_mean_size": 1.7, "mean_absolute_difference_in_changes_between_members_as_percent_of_their_mean_size": 6.4}, "rev-vdW-DF2 against r²SCAN+rVV10": {"on_each_member's_sign": {"agree": 3, "disagree": 0}, "on_each_pair's_order": {"agree": 2, "disagree": 1}, "mean_difference": -0.13, "mean_absolute_difference_as_percent_of_the_mean_size": 10.3, "mean_absolute_difference_in_changes_between_members_as_percent_of_their_mean_size": 24.8}, "HSE06 against r²SCAN+rVV10": {"on_each_member's_sign": {"agree": 3, "disagree": 0}, "on_each_pair's_order": {"agree": 3, "disagree": 0}, "mean_difference": 0.0967, "mean_absolute_difference_as_percent_of_the_mean_size": 7.0, "mean_absolute_difference_in_changes_between_members_as_percent_of_their_mean_size": 3.7}}}, {"quantity": "the energy to take off InX₃(g), in eV", "methods_and_checks": ["r²SCAN+rVV10. Each value is one local removal from the lowest structure that a search found, with ligands from within 5 Å. What stays behind was only relaxed, so a value is an upper bound, and can jump by several eV between members with the atom that was within reach and how well its hole heals. All the methods share those structures, so their agreement doesn't make such a jump a trend in etching. None has been checked against a measurement. RPBE, rev-vdW-DF2 and HSE06 are single points on the r²SCAN+rVV10 structures and lattice, and of those only rev-vdW-DF2 has dispersion. The cell keeps the untreated lattice, so a modified layer can be strained. Energies have no zero-point, thermal or spin–orbit terms, and none is a barrier."], "members": [{"member": "F", "note": "Bonds cut: 2 In–O and 4 In–F. It had 3 of its 3 ligands already.", "r²SCAN+rVV10": 5.11, "RPBE": 2.48, "rev-vdW-DF2": 4.08, "HSE06": 3.84}, {"member": "Cl", "note": "Bonds cut: 1 In–O. It had 3 of its 3 ligands already.", "r²SCAN+rVV10": 1.08, "RPBE": -0.17, "rev-vdW-DF2": 0.89, "HSE06": 0.33}, {"member": "Br", "note": "Bonds cut: 1 In–Br. It had 3 of its 3 ligands already.", "r²SCAN+rVV10": 0.99, "RPBE": -0.04, "rev-vdW-DF2": 0.84, "HSE06": 0.34}], "agreement": {"margin": 0.03, "all methods": {"on_each_member's_sign": {"agree": 1, "disagree": 2}, "on_each_pair's_order": {"agree": 2, "disagree": 1}}, "RPBE against r²SCAN+rVV10": {"on_each_member's_sign": {"agree": 1, "disagree": 2}, "on_each_pair's_order": {"agree": 2, "disagree": 1}, "mean_difference": -1.64, "mean_absolute_difference_as_percent_of_the_mean_size": 68.4, "mean_absolute_difference_in_changes_between_members_as_percent_of_their_mean_size": 38.8}, "rev-vdW-DF2 against r²SCAN+rVV10": {"on_each_member's_sign": {"agree": 3, "disagree": 0}, "on_each_pair's_order": {"agree": 3, "disagree": 0}, "mean_difference": -0.457, "mean_absolute_difference_as_percent_of_the_mean_size": 19.1, "mean_absolute_difference_in_changes_between_members_as_percent_of_their_mean_size": 21.4}, "HSE06 against r²SCAN+rVV10": {"on_each_member's_sign": {"agree": 3, "disagree": 0}, "on_each_pair's_order": {"agree": 2, "disagree": 0, "too_close_to_tell": 1}, "mean_difference": -0.89, "mean_absolute_difference_as_percent_of_the_mean_size": 37.2, "mean_absolute_difference_in_changes_between_members_as_percent_of_their_mean_size": 15.0}}}]}